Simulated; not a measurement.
{"material": "P-4m2 AlInAs₂(100) [zincblende (110)] on P4₂/mnm MgF₂(110)", "family": "junctions of semiconductors and insulators", "design": {"substrate": "MgF2", "film": "AlInAs2", "fit": 1}, "method": "One abrupt interface between two stoichiometric slabs in vacuum, at 0 K, with the film strained to the substrate. Indices are on the axes of each space group's standard setting. Each crystal was relaxed beforehand in r²SCAN+rVV10 in VASP. The learned potential PET-MAD ranked its faces and endings, and with D3 chose the arrangement, and but for magnetic metals and some other magnets set the film's thinning and inner displacements and each slab's far face, which DFT holds as they are. r²SCAN+rVV10 in our DFT code (PAW, 480 eV, dipole correction) relaxed up to 6 Å on each side of the interface, and the same atoms of each slab alone, for up to three pairs of endings. The values are those of the pair with the highest work of separation less the cost of its two cuts, which is the potential's less what the bare slabs gain in DFT. Band edges are those of the unstrained bulk crystals in HSE06, plus any spin–orbit shift from r²SCAN in VASP, lined up by the atoms' potentials in each slab's middle, and followed to the interface along any field there.", "check_against_measurements": {"summary": "The valence offsets were compared with published measurements on 103 pairs, whatever face was measured, and the conduction offsets on 40, many of them derived from measured gaps. They were 0.91 and 0.93 eV off (root mean square). Half of the valence offsets were within 0.38 eV, but 19 missed by over 1 eV, and the worst by 3.9 eV. Sorted afterwards, those with a face that is said to be made neutral by a partly filled plane, or with a warning of a field, did no better than predicting no change, and those with a gap of over 6 eV were about 1.2 eV off. The work and the dipole are unchecked. About a fifth of the library was added after this comparison: most of its magnets, ordered alloys and semimetals, every crystal of over 24 atoms, and those with Pr, Nd or a noble gas.", "properties": {"valence offset": {"bar": "missed, with a mean error in a change of 0.92 eV, against a bar of 0.35 and 1.76 for predicting no change", "least_change_taken_as_resolved": "0.95 eV"}, "conduction offset": {"bar": "missed, with a mean error in a change of 0.70 eV, against a bar of 0.35 and 1.42 for predicting no change", "least_change_taken_as_resolved": "0.95 eV"}}}, "warnings": ["Under this face, AlInAs₂'s ordered cell has planes with unlike shares of In and Al, where a random alloy's are alike. So its bare levels and the values belong to this ordering and ending, and needn't be the alloy's.", "AlInAs₂ is a small ordered cell, which stands for a crystal whose mixed atoms are usually disordered. Its gap and band edges may differ from a random one's by a few tenths of an eV.", "Nothing tests how far the two crystals would react in time, or whether this interface could be grown. Other faces, endings or oxygen contents can give very different values."], "substrate": {"formula": "MgF2", "space_group": "P4_2/mnm", "lattice_lengths_A": [4.586, 4.586, 3.027], "face": "(110)", "cells_in_the_ending": 1, "outer_planes_before_relaxing": "F, Mg₂F₂ at 1.3 Å, F at 2.6 Å", "on_the_relaxed_bare_face": "each element's outermost atom lies at a depth of 0.0 Å for F and 1.1 Å for Mg", "hse06_gap_eV": 9.63, "r2scan_rvv10_gap_without_spin_orbit_coupling_eV": 8.14, "spin_orbit_coupling_included": false, "bare_ionisation_energy_eV": 11.37, "bare_electron_affinity_eV": 1.74}, "film": {"formula": "AlInAs2", "space_group": "P-4m2", "lattice_lengths_A": [4.14, 4.14, 5.898], "face": "(100)", "cells_in_the_ending": 1, "outer_planes_before_relaxing": "AlAs, InAs at 2.1 Å", "on_the_relaxed_bare_face": "each element's outermost atom lies at a depth of 0.0 Å for As, 0.7 Å for Al and 2.2 Å for In", "note": "The lattice lengths are the unstrained crystal's, and the bare levels the strained film's.", "hse06_gap_eV": 1.4, "r2scan_rvv10_gap_without_spin_orbit_coupling_eV": 1.22, "spin_orbit_coupling_included": true, "bare_ionisation_energy_eV": 5.56, "bare_electron_affinity_eV": 4.16}, "fit": "3 cells of AlInAs₂(100) on 4 of MgF₂(110), with [001] along [001], in 78.5 Å² and 216 atoms; the film is strained by +4.5% and +2.6% in the plane and −1.9% along its normal", "values": {"valence_offset_eV": 6.23, "conduction_offset_eV": -2.01, "work_of_separation_J_per_m2": 0.45, "shortest_distance_across_A": 1.87, "interface_dipole_eV": 0.41, "alignment": "straddling (type I), with the lower conduction edge in AlInAs₂ and the higher valence edge in AlInAs₂"}, "standard_errors": {}, "definitions": {"valence_offset_eV": "The film's valence edge less the substrate's.", "conduction_offset_eV": "The film's conduction edge less the substrate's.", "work_of_separation_J_per_m2": "The energy to part the interface into two relaxed slabs, with the film still strained.", "shortest_distance_across_A": "The shortest distance between an atom of the substrate and one of the film.", "interface_dipole_eV": "How far joining raises the film's levels against the substrate's, from where a common vacuum level puts them."}, "search": ["the learned potential PET-MAD, with D3's dispersion, relaxed 32 placings of 2 pairs of endings, and has a work of separation of 0.47 J/m² for this one", "MgF₂ ends, before relaxing and in one cell of its face, in F, Mg₂F₂ at 1.3 Å, F at 2.6 Å", "AlInAs₂ ends, before relaxing and in one cell of its face, in AlAs, InAs at 2.1 Å", "AlInAs₂'s indices are on its ordered cell's axes, and its (100) is the (110) face of its parent zincblende"], "other_endings": ["in the same DFT with AlInAs₂ ending in InAs, AlAs at 2.1 Å, which ranks 0.14 J/m² behind: valence offset +6.15 eV, conduction offset −2.09 eV, dipole +0.22 eV and work of separation 0.31 J/m², with a bare ionisation energy of 5.44 eV for AlInAs₂ and In–F nearest across (its joined cell's furthest atom, of In, moved 0.85 Å)"], "bonding": "shortest distance across 1.87 Å (Al–F, the film's atom first); contacts within 1.17 times their covalent radii and 0.7 Å of both atoms' shortest: Al–F 2.5 per nm² at 1.87 Å, As–Mg 1.3 per nm² at 2.91 Å", "structure": {"cell_A": [[6.053, 0.0, 0.0], [0.0, 12.972, 0.0], [0.0, 0.0, 57.6]], "symbols": "F Mg Mg F F F F Mg Mg F F F F Mg Mg F F F F Mg Mg F F F F Mg Mg F F F F Mg Mg F F F F Mg Mg F F F F Mg Mg F F F F Mg Mg F F F F Mg Mg F F F F Mg Mg F F F F Mg Mg F F F F Mg Mg F F F F Mg Mg F F F F Mg Mg F F F F Mg Mg F F F F Mg Mg F F F F Mg Mg F F F F Mg Mg F F F F Mg Mg F F F F Mg Mg F F F F Mg Mg F F F F Mg Mg F F F F Mg Mg F F F In As Al As In As Al As In As Al As In As Al As In As Al As In As Al As In As Al As In As Al As In As Al As In As Al As In As Al As In As Al As In As Al As In As Al As In As Al As In As Al As In As Al As In As Al As", "substrate_atoms": 144, "positions_from_the_learned_potential_A": [[6.05, 0.01, 7.25], [0.0, 3.24, 8.65], [1.51, 0.0, 8.4], [1.52, 2.02, 8.44], [1.52, 4.47, 8.43], [6.05, 12.97, 9.8], [6.05, 3.25, 10.56], [0.0, 0.0, 11.78], [1.51, 3.24, 11.86], [1.51, 5.2, 11.81], [1.51, 1.29, 11.81], [0.0, 3.24, 13.11], [0.0, 0.0, 13.79], [0.0, 3.24, 15.07], [1.51, 0.0, 15.07], [1.51, 1.96, 15.07], [1.51, 4.52, 15.07], [0.0, 0.0, 16.35], [0.0, 3.24, 17.03], [0.0, 0.0, 18.31], [1.51, 3.24, 18.31], [1.51, 5.21, 18.31], [1.51, 1.28, 18.31], [0.0, 3.24, 19.59], [0.0, 0.0, 20.28], [0.0, 3.24, 21.57], [1.53, 12.97, 21.52], [1.51, 1.97, 21.59], [1.5, 4.54, 21.56], [0.03, 12.97, 22.75], [0.03, 3.33, 23.63], [6.05, 12.97, 24.64], [1.53, 3.18, 24.9], [1.5, 5.22, 25.1], [1.48, 1.22, 24.83], [6.04, 2.8, 26.27], [6.05, 6.49, 7.25], [0.0, 9.73, 8.65], [1.51, 6.49, 8.4], [1.52, 8.5, 8.44], [1.52, 10.96, 8.43], [6.05, 6.48, 9.8], [6.05, 9.73, 10.56], [0.0, 6.49, 11.78], [1.51, 9.73, 11.86], [1.51, 11.69, 11.81], [1.51, 7.77, 11.81], [0.0, 9.73, 13.11], [0.0, 6.49, 13.79], [0.0, 9.73, 15.07], [1.51, 6.49, 15.07], [1.51, 8.45, 15.07], [1.51, 11.01, 15.07], [0.0, 6.49, 16.35], [0.0, 9.73, 17.03], [0.0, 6.49, 18.31], [1.51, 9.73, 18.31], [1.51, 11.69, 18.31], [1.51, 7.77, 18.31], [0.0, 9.73, 19.59], [0.0, 6.49, 20.28], [0.0, 9.73, 21.57], [1.52, 6.49, 21.52], [1.5, 8.43, 21.56], [1.51, 11.0, 21.59], [0.03, 6.48, 22.83], [0.03, 9.65, 23.63], [0.02, 6.48, 24.72], [1.53, 9.79, 24.9], [1.48, 11.75, 24.84], [1.49, 7.75, 25.1], [6.04, 10.16, 26.27], [3.02, 0.01, 7.25], [3.03, 3.24, 8.65], [4.54, 0.0, 8.4], [4.54, 2.02, 8.44], [4.54, 4.47, 8.43], [3.02, 12.97, 9.8], [3.03, 3.25, 10.56], [3.03, 0.0, 11.78], [4.54, 3.24, 11.86], [4.54, 5.2, 11.81], [4.54, 1.29, 11.81], [3.03, 3.24, 13.11], [3.03, 0.0, 13.79], [3.03, 3.24, 15.07], [4.54, 0.0, 15.07], [4.54, 1.96, 15.07], [4.54, 4.52, 15.07], [3.03, 0.0, 16.35], [3.03, 3.24, 17.03], [3.03, 0.0, 18.31], [4.54, 3.24, 18.31], [4.54, 5.21, 18.31], [4.54, 1.28, 18.31], [3.03, 3.24, 19.59], [3.03, 0.0, 20.28], [3.02, 3.25, 21.55], [4.53, 12.97, 21.55], [4.54, 1.98, 21.61], [4.54, 4.53, 21.6], [3.0, 12.97, 22.86], [2.98, 3.35, 23.52], [3.07, 12.97, 24.89], [4.49, 3.21, 24.81], [4.58, 5.22, 24.86], [4.59, 1.27, 24.61], [3.04, 2.9, 25.99], [3.02, 6.49, 7.25], [3.03, 9.73, 8.65], [4.54, 6.49, 8.4], [4.54, 8.5, 8.44], [4.54, 10.96, 8.43], [3.02, 6.48, 9.8], [3.03, 9.73, 10.56], [3.03, 6.49, 11.78], [4.54, 9.73, 11.86], [4.54, 11.69, 11.81], [4.54, 7.77, 11.81], [3.03, 9.73, 13.11], [3.03, 6.49, 13.79], [3.03, 9.73, 15.07], [4.54, 6.49, 15.07], [4.54, 8.45, 15.07], [4.54, 11.01, 15.07], [3.03, 6.49, 16.35], [3.03, 9.73, 17.03], [3.03, 6.49, 18.31], [4.54, 9.73, 18.31], [4.54, 11.69, 18.31], [4.54, 7.77, 18.31], [3.03, 9.73, 19.59], [3.03, 6.49, 20.28], [3.02, 9.72, 21.55], [4.53, 6.49, 21.55], [4.54, 8.44, 21.6], [4.54, 10.99, 21.61], [3.0, 6.49, 22.91], [2.98, 9.62, 23.52], [3.05, 6.49, 24.88], [4.49, 9.76, 24.8], [4.59, 11.7, 24.61], [4.58, 7.75, 24.85], [3.04, 10.06, 26.0], [2.15, 12.96, 49.72], [0.82, 2.14, 50.35], [5.62, 2.15, 48.24], [4.28, 12.96, 48.2], [2.58, 12.96, 46.13], [0.97, 2.15, 46.16], [5.62, 2.15, 44.12], [4.28, 12.96, 44.12], [2.59, 12.96, 42.09], [1.0, 2.15, 42.09], [5.62, 2.15, 40.06], [4.28, 12.96, 40.06], [2.59, 12.96, 38.03], [1.0, 2.15, 38.03], [5.62, 2.15, 36.01], [4.28, 12.96, 36.0], [2.59, 12.96, 33.97], [1.0, 2.15, 33.98], [5.64, 2.13, 31.9], [4.24, 12.97, 31.86], [2.65, 12.97, 29.69], [0.98, 2.13, 29.81], [5.36, 2.33, 27.95], [4.23, 12.97, 27.54], [2.15, 4.31, 49.72], [0.82, 6.47, 50.35], [5.62, 6.47, 48.24], [4.28, 4.31, 48.2], [2.58, 4.31, 46.13], [0.97, 6.48, 46.16], [5.62, 6.47, 44.12], [4.28, 4.31, 44.12], [2.59, 4.31, 42.09], [1.0, 6.48, 42.09], [5.62, 6.47, 40.06], [4.28, 4.31, 40.06], [2.59, 4.31, 38.03], [1.0, 6.48, 38.03], [5.62, 6.47, 36.01], [4.28, 4.31, 36.0], [2.59, 4.31, 33.97], [1.0, 6.48, 33.98], [5.57, 6.48, 32.04], [4.29, 4.28, 31.97], [2.56, 4.25, 29.95], [1.15, 6.48, 30.21], [5.3, 6.49, 28.8], [4.2, 4.55, 27.97], [2.15, 8.63, 49.72], [0.82, 10.79, 50.35], [5.62, 10.8, 48.24], [4.28, 8.63, 48.2], [2.58, 8.64, 46.13], [0.97, 10.8, 46.16], [5.62, 10.8, 44.12], [4.28, 8.63, 44.12], [2.59, 8.64, 42.09], [1.0, 10.8, 42.09], [5.62, 10.8, 40.06], [4.28, 8.63, 40.06], [2.59, 8.64, 38.03], [1.0, 10.8, 38.03], [5.62, 10.8, 36.01], [4.28, 8.63, 36.0], [2.59, 8.64, 33.97], [1.0, 10.8, 33.98], [5.64, 10.84, 31.9], [4.28, 8.68, 31.97], [2.56, 8.71, 29.95], [0.98, 10.84, 29.81], [5.36, 10.64, 27.95], [4.19, 8.42, 27.96]], "relaxed_positions_A": [[6.05, 0.01, 7.25], [0.0, 3.24, 8.65], [1.51, 0.0, 8.4], [1.52, 2.02, 8.44], [1.52, 4.47, 8.43], [6.05, 12.97, 9.8], [6.05, 3.25, 10.56], [0.0, 0.0, 11.78], [1.51, 3.24, 11.86], [1.51, 5.2, 11.81], [1.51, 1.29, 11.81], [0.0, 3.24, 13.11], [0.0, 0.0, 13.79], [0.0, 3.24, 15.07], [1.51, 0.0, 15.07], [1.51, 1.96, 15.07], [1.51, 4.52, 15.07], [0.0, 0.0, 16.35], [0.0, 3.24, 17.03], [0.0, 0.0, 18.31], [1.51, 3.24, 18.31], [1.51, 5.21, 18.31], [1.51, 1.28, 18.31], [0.0, 3.24, 19.59], [0.0, 0.0, 20.28], [-0.0, 3.25, 21.59], [1.53, 12.97, 21.54], [1.51, 1.98, 21.57], [1.5, 4.53, 21.55], [0.02, 12.97, 22.76], [0.02, 3.33, 23.62], [6.02, 12.97, 24.67], [1.52, 3.17, 24.91], [1.49, 5.22, 25.08], [1.47, 1.22, 24.79], [6.04, 2.79, 26.25], [6.05, 6.49, 7.25], [0.0, 9.73, 8.65], [1.51, 6.49, 8.4], [1.52, 8.5, 8.44], [1.52, 10.96, 8.43], [6.05, 6.48, 9.8], [6.05, 9.73, 10.56], [0.0, 6.49, 11.78], [1.51, 9.73, 11.86], [1.51, 11.69, 11.81], [1.51, 7.77, 11.81], [0.0, 9.73, 13.11], [0.0, 6.49, 13.79], [0.0, 9.73, 15.07], [1.51, 6.49, 15.07], [1.51, 8.45, 15.07], [1.51, 11.01, 15.07], [0.0, 6.49, 16.35], [0.0, 9.73, 17.03], [0.0, 6.49, 18.31], [1.51, 9.73, 18.31], [1.51, 11.69, 18.31], [1.51, 7.77, 18.31], [0.0, 9.73, 19.59], [0.0, 6.49, 20.28], [-0.0, 9.73, 21.59], [1.52, 6.49, 21.54], [1.5, 8.44, 21.55], [1.51, 11.0, 21.57], [0.03, 6.49, 22.85], [0.02, 9.64, 23.62], [0.01, 6.49, 24.76], [1.52, 9.8, 24.91], [1.47, 11.75, 24.79], [1.49, 7.75, 25.08], [6.04, 10.17, 26.25], [3.02, 0.01, 7.25], [3.03, 3.24, 8.65], [4.54, 0.0, 8.4], [4.54, 2.02, 8.44], [4.54, 4.47, 8.43], [3.02, 12.97, 9.8], [3.03, 3.25, 10.56], [3.03, 0.0, 11.78], [4.54, 3.24, 11.86], [4.54, 5.2, 11.81], [4.54, 1.29, 11.81], [3.03, 3.24, 13.11], [3.03, 0.0, 13.79], [3.03, 3.24, 15.07], [4.54, 0.0, 15.07], [4.54, 1.96, 15.07], [4.54, 4.52, 15.07], [3.03, 0.0, 16.35], [3.03, 3.24, 17.03], [3.03, 0.0, 18.31], [4.54, 3.24, 18.31], [4.54, 5.21, 18.31], [4.54, 1.28, 18.31], [3.03, 3.24, 19.59], [3.03, 0.0, 20.28], [3.02, 3.25, 21.57], [4.52, 12.97, 21.57], [4.54, 1.98, 21.59], [4.54, 4.53, 21.58], [3.0, 12.97, 22.84], [2.98, 3.36, 23.52], [3.06, 12.97, 24.89], [4.48, 3.21, 24.83], [4.57, 5.22, 24.83], [4.57, 1.28, 24.57], [3.01, 2.86, 25.99], [3.02, 6.49, 7.25], [3.03, 9.73, 8.65], [4.54, 6.49, 8.4], [4.54, 8.5, 8.44], [4.54, 10.96, 8.43], [3.02, 6.48, 9.8], [3.03, 9.73, 10.56], [3.03, 6.49, 11.78], [4.54, 9.73, 11.86], [4.54, 11.69, 11.81], [4.54, 7.77, 11.81], [3.03, 9.73, 13.11], [3.03, 6.49, 13.79], [3.03, 9.73, 15.07], [4.54, 6.49, 15.07], [4.54, 8.45, 15.07], [4.54, 11.01, 15.07], [3.03, 6.49, 16.35], [3.03, 9.73, 17.03], [3.03, 6.49, 18.31], [4.54, 9.73, 18.31], [4.54, 11.69, 18.31], [4.54, 7.77, 18.31], [3.03, 9.73, 19.59], [3.03, 6.49, 20.28], [3.02, 9.72, 21.57], [4.53, 6.49, 21.57], [4.54, 8.44, 21.58], [4.54, 10.99, 21.59], [2.99, 6.49, 22.91], [2.98, 9.61, 23.52], [3.04, 6.49, 24.92], [4.48, 9.76, 24.83], [4.57, 11.69, 24.57], [4.57, 7.75, 24.83], [3.02, 10.1, 26.0], [2.19, 12.96, 49.72], [0.86, 2.15, 50.35], [5.66, 2.15, 48.24], [4.33, 12.96, 48.2], [2.62, 12.97, 46.13], [1.02, 2.16, 46.16], [5.66, 2.16, 44.12], [4.33, 12.96, 44.12], [2.63, 12.97, 42.09], [1.04, 2.16, 42.09], [5.66, 2.16, 40.06], [4.33, 12.96, 40.06], [2.63, 12.97, 38.03], [1.04, 2.16, 38.03], [5.66, 2.16, 36.0], [4.33, 12.96, 36.0], [2.63, 12.97, 33.97], [1.04, 2.16, 33.97], [5.69, 2.12, 31.9], [4.27, 12.97, 31.85], [2.68, 12.97, 29.66], [1.03, 2.14, 29.79], [5.4, 2.35, 27.95], [4.31, 12.97, 27.52], [2.19, 4.31, 49.72], [0.86, 6.47, 50.35], [5.66, 6.48, 48.24], [4.33, 4.32, 48.2], [2.62, 4.32, 46.13], [1.02, 6.48, 46.16], [5.66, 6.48, 44.12], [4.33, 4.32, 44.12], [2.63, 4.32, 42.09], [1.04, 6.48, 42.09], [5.66, 6.48, 40.06], [4.33, 4.32, 40.06], [2.63, 4.32, 38.03], [1.04, 6.48, 38.03], [5.66, 6.48, 36.0], [4.33, 4.32, 36.0], [2.63, 4.32, 33.97], [1.04, 6.48, 33.97], [5.62, 6.48, 32.03], [4.33, 4.28, 31.96], [2.61, 4.27, 29.94], [1.18, 6.48, 30.17], [5.34, 6.49, 28.74], [4.2, 4.56, 27.9], [2.19, 8.64, 49.72], [0.86, 10.8, 50.35], [5.66, 10.8, 48.24], [4.33, 8.64, 48.2], [2.62, 8.64, 46.13], [1.02, 10.81, 46.16], [5.66, 10.8, 44.12], [4.33, 8.64, 44.12], [2.63, 8.64, 42.09], [1.04, 10.81, 42.09], [5.66, 10.8, 40.06], [4.33, 8.64, 40.06], [2.63, 8.64, 38.03], [1.04, 10.81, 38.03], [5.66, 10.8, 36.0], [4.33, 8.64, 36.0], [2.63, 8.64, 33.97], [1.04, 10.81, 33.97], [5.69, 10.84, 31.9], [4.33, 8.69, 31.96], [2.61, 8.7, 29.94], [1.03, 10.83, 29.79], [5.4, 10.62, 27.95], [4.2, 8.41, 27.89]], "largest_force_eV_per_A": 0.038}, "run_times": ["structure search with the learned potential PET-MAD and D3 (216 atoms): 480 s on 16 vCPUs (AMD EPYC).", "r²SCAN+rVV10 potentials and edges of a bulk crystal in our DFT code, 2 runs (4 to 6 atoms): 3 to 4 s each on 16 vCPUs (AMD EPYC).", "HSE06 band edges of a bulk crystal in our DFT code, 2 runs (4 to 6 atoms): 5 to 7 s each on 16 vCPUs (AMD EPYC, Intel Xeon).", "r²SCAN+rVV10 relaxation of a slab in our DFT code, 5 runs (72 to 216 atoms): 85 to 2,422 s each on 16 vCPUs (AMD EPYC, Intel Xeon).", "r²SCAN+rVV10 single point of a slab in our DFT code, 5 runs (72 to 216 atoms): 53 to 317 s each on 16 vCPUs (AMD EPYC, Intel Xeon)."]}